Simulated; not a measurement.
{"formula": "CuInAl4Se8", "space_group": "C2", "property": "band gap", "method": {"name": "HSE06, without phonons or spin–orbit coupling, but for the values that name the coupling", "program": "dft", "known_error": "In our tests on 80 compounds of Cu or Ag, HSE06 missed the measured gap by 0.35 eV on average, and was usually too narrow."}, "structure": {"cell": {"a": 7.99, "b": 10.883, "c": 7.978, "beta": 90.19}, "sites": [["Cu", "2a", 0, 0, 0], ["In", "2b", 0, 0.5038, 0.5], ["Al", "2a", 0, 0.5122, 0], ["Al", "2b", 0, 0.9911, 0.5], ["Al", "4c", 0.2408, 0.7522, 0.2392], ["Se", "4c", 0.0049, 0.3655, 0.233], ["Se", "4c", 0.0053, 0.8722, 0.7486], ["Se", "4c", 0.2315, 0.139, 0.4965], ["Se", "4c", 0.2495, 0.6289, 0.9953]], "relaxed_in": "r²SCAN", "starting_structure": "a guess, made by putting other elements into another crystal's structure, and relaxing or resizing it with learned potentials"}, "values": {"band_gap_eV": 1.74, "gap_type": "direct", "valence_top_at": "Γ", "conduction_bottom_at": "Γ", "least_direct_gap_eV": 1.74, "band_gap_with_spin_orbit_eV": 1.72}, "ground_state": {"method": "r²SCAN", "program": "dft", "energy_above_hull_meV_per_atom": 0, "band_gap_eV": 0.96, "magnetic_order": "none"}, "notes_on_the_results": {"notes": ["The gap with spin–orbit coupling is HSE06's, less the 0.02 eV that the coupling takes from the gap in r²SCAN on this structure."]}, "run_times": {"this_property": ["HSE06 single point with band energies (14 atoms, 48 k-points, bands at 5 k-points): 72 s on 16 vCPUs (AMD EPYC).", "r²SCAN+SOC single point with band energies (14 atoms, 48 k-points, with a search for the band edges over many further k-points): 98 s on 16 vCPUs (AMD EPYC).", "Together these used 45 vCPU-minutes.", "Of these, the runs added for a study of the band edges with spin–orbit coupling (methods run: r²SCAN+SOC) used 26 vCPU-minutes.", "A calculation may also rest on runs that weren't added for it."]}}